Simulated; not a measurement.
{"series": "Local modes of C_As–Te_As(0) across hosts", "what_changes": "the host", "about": "These values are gathered from the members' own records, and the series may have further members that aren't given here. A pair of members is compared in the methods that have both. The methods disagree on it if two put it in opposite orders, each by more than any stated margin, and it's otherwise too close to tell if one is within that margin. Signs are counted likewise. A percentage is null where the mean size is within the margin. Agreement between methods doesn't show that they're right.", "quantities": [{"quantity": "the harmonic wavenumber of the highest local vibrational mode of the defect's light atoms and their neighbours, in cm⁻¹", "methods_and_checks": ["Plane-wave PAW DFT in VASP, by finite displacements, in cells of 64 to 224 sites. Each method relaxes the defect itself, on one fixed lattice. A mode counts as local only outside the host's phonon bands, so a defect with none may still vibrate faster than one whose mode lies in a gap between them. Another method's value is for the mode that is highest in r²SCAN, though it may not be that method's own highest. It's r²SCAN's value times their ratio, which may be from a smaller cell or fewer k-points. A small v is a vacancy. For modes of heavier atoms, r²SCAN passed a check against 45 measured lines in semiconductors, with none in an oxide. It found no mode for one. Its harmonic values of the rest were 2.0% off on average and 9% at worst, and its changes between defects in one host were 8% off, with the right sign in 269 of the 270 that were over 3%. HSE06 was about 2% off, and PBEsol and RPBE 3 to 4% too low."], "members": [{"member": "In₀.₅Ga₀.₅As, with In and Ga in alternate (001) planes (the real alloy is mostly random)", "note": "In r²SCAN it lies 115% above the host's phonon bands. The light atom with the largest share is C (93%), which is nearest to Ga at 2.01 Å and Ga at 2.05 Å.", "r²SCAN": 574.0, "HSE06": 581.0, "PBEsol": 565.0, "RPBE": 569.0}, {"member": "zinc-blende AlAs", "note": "In r²SCAN it lies 60% above the host's phonon bands. The light atom with the largest share is C (82%), which is nearest to Al at 2.00 Å and Al at 2.03 Å.", "r²SCAN": 647.0, "HSE06": 653.0, "PBEsol": 642.0, "RPBE": 647.0}, {"member": "zinc-blende GaAs", "note": "In r²SCAN it lies 106% above the host's phonon bands. The light atom with the largest share is C (93%), which is nearest to Ga at 2.03 Å and Ga at 2.06 Å.", "r²SCAN": 589.0, "HSE06": 599.0, "PBEsol": 577.0, "RPBE": 584.0}], "agreement": {"margin": 10.0, "all methods": {"on_each_member's_sign": {"agree": 3, "disagree": 0}, "on_each_pair's_order": {"agree": 3, "disagree": 0}}, "HSE06 against r²SCAN": {"on_each_member's_sign": {"agree": 3, "disagree": 0}, "on_each_pair's_order": {"agree": 3, "disagree": 0}, "mean_difference": 7.67, "mean_absolute_difference_as_percent_of_the_mean_size": 1.3, "mean_absolute_difference_in_changes_between_members_as_percent_of_their_mean_size": 5.5}, "PBEsol against r²SCAN": {"on_each_member's_sign": {"agree": 3, "disagree": 0}, "on_each_pair's_order": {"agree": 3, "disagree": 0}, "mean_difference": -8.67, "mean_absolute_difference_as_percent_of_the_mean_size": 1.4, "mean_absolute_difference_in_changes_between_members_as_percent_of_their_mean_size": 9.6}, "RPBE against r²SCAN": {"on_each_member's_sign": {"agree": 3, "disagree": 0}, "on_each_pair's_order": {"agree": 3, "disagree": 0}, "mean_difference": -3.33, "mean_absolute_difference_as_percent_of_the_mean_size": 0.6, "mean_absolute_difference_in_changes_between_members_as_percent_of_their_mean_size": 6.8}}}]}